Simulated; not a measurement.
{"reaction": "Pt(CH2CHCH2)2 + Ga(CH3)3 → Pt(CH2CHCH2)(CH3) + Ga(CH2CHCH2)(CH3)2", "what": "Exchange of ligands in the gas: CH2CHCH2 on Pt changes places with CH3 on the Ga of Ga(CH3)3.", "abbreviations": {"CH2CHCH2": "allyl"}, "about": "One reaction of two uncharged molecules in the gas. The first is a precursor for atomic layer or chemical vapour deposition, a fragment of one or the product of its earlier exchanges, and the other a co-reactant, etchant, by-product or radical that it may meet. Such reactions run where doses overlap, and are only analogues of those on a surface. The reaction was listed by rule, so the same pair may react faster in another way, and its molecules may never have been made. Each is taken as a monomer, though some, such as BH3 and many of Al's, dimerise. Formulas show which atoms are joined, and no multiple bonds.", "method": {"program": "PySCF 2.15.1, in Gaussian basis sets with density fitting. Elements beyond Kr have scalar-relativistic core potentials, and lighter ones no relativity.", "search": "The learned potential OrbMol-v2 searched each molecule's shapes, conformers and spins. It sought the path from random guesses with the bonds half made, and by drawing the free molecules together, and followed each saddle down on both sides. Isomers of one complex are taken to interconvert freely.", "structures": "The lowest few forms of each molecule and the lowest path's saddles were relaxed in ωB97X-D3(BJ), in def2-TZVP with def2-SVP on C and H. So were that path's intermediates, and the reactants' complex and the deepest one where the potential binds them by over 34 kJ/mol, in one whole spin. That functional also gave the harmonic vibrations (by finite differences), the dipoles, the Mayer bond orders and the Hirshfeld charges, whose free atoms are spherical, spin-restricted Hartree–Fock ones.", "energies": "Single points on those structures in def2-TZVPD, with no counterpoise correction. ωB97M-V is the main method, and each molecule has the spin that is lowest in it. Open shells are unrestricted, and so is a singlet saddle, pair's complex or molecule with a partly filled d shell, where ωB97X-D3(BJ) finds that lower. Those states were tested for stability only in that functional, from which the others start. The d⁰ molecules of Cr, Ru and Os were tested too, unless a doubt says otherwise, but are taken as open shells only where all four functionals prefer that by 8 kJ/mol or more, since exact exchange favours it. Other singlet molecules are restricted and untested. r²SCAN has no exact exchange, and usually puts barriers too low. Spin–orbit coupling is left out, but for the levels of free O, OH and halogen atoms, which are from separate first-order PBE0 runs in our DFT code.", "CCSD(T)": "On restricted Hartree–Fock orbitals with a frozen core, in def2-TZVPP, plus MP2's change on going to def2-QZVPP. It isn't extrapolated to a complete basis. Transition metals' outer s and p shells, and the d shells of Ga to Br and In to I, are correlated in these valence bases with no counterpoise correction, which overbinds their saddles and complexes (by up to 26 kJ/mol, or 39%, in a few tests in MP2).", "thermal_terms": "Ideal gases at 1 bar, of rigid rotors with unscaled harmonic vibrations, each in one conformer. The entropy of modes under about 100 cm⁻¹ is damped by Grimme's formula. All the methods share these terms.", "rates": "Transition-state theory from the free reactants over each saddle, with Eckart's tunnelling. That is in series with their meeting, as hard spheres 5 Å across, and with the products' parting, by detailed balance with such a meeting (or for a single product, with its falling apart at kT/h). They're forward rates, in the limit of high pressure, with any complex in a steady state. An error of 10 kJ/mol changes one eightfold at 300 °C. The shared entropies' error can be tenfold too, and isn't in the spread."}, "known_errors": ["Against measurements on small molecules, ωB97M-V missed three of our five marks. Its reaction enthalpies are off by 7 kJ/mol on average (8%) in 27 cases with no transition metal, which passed, and by 20 (24%) in 14 with one, which missed. Its 16 rates of abstraction are off threefold on average, which passed. Its 12 other rates are off twentyfold, and their changes between like cases by 106%, which missed. The worst are its only two of transition metals: Ti(NMe2)4 with NH3 is ten million times too slow, for no known reason, and Fe(CO)4 with H2, which changes spin, 20,000 times too fast. Its 20 activation energies are off by 7 kJ/mol (42%), which missed. In that order CCSD(T), which lacks that Ti case, is off by 6%, 16%, elevenfold, eightfold and 21%. Four more cases have no calculated rate. Nearly all the rates are of silanes and germanes, and none is of Mo, W, Ru, Rh or Ir, nor of an exchange between centres, a silylation, an addition to an oxo or a transfer of O.", "In 47 random cases with a rate, most of them small, a separate search from other random starts gave one over ten times higher in 1 (2%), by 300,000 times, and over ten times lower in 2.", "DFT refines only the potential's lowest saddle for a stage, unless that fails. "], "molecules": {"Pt(CH2CHCH2)2": {"spin": "singlet", "reacting_bonds": ["Pt–C 2.11 Å, order 0.43; summed over that group's 3 donor atoms, 1.77"], "charges_e": ["Pt +0.27"], "dipole_D": 0.32, "symmetry_number": 2}, "Ga(CH3)3": {"spin": "singlet", "reacting_bonds": ["Ga–C 1.97 Å, order 1.03"], "charges_e": ["Ga +0.52"], "dipole_D": 0.0, "symmetry_number": 6}, "Pt(CH2CHCH2)(CH3)": {"spin": "singlet", "reacting_bonds": ["Pt–C 2.04 Å, order 0.95"], "charges_e": ["Pt +0.24"], "dipole_D": 2.47, "symmetry_number": 1}, "Ga(CH2CHCH2)(CH3)2": {"spin": "singlet", "reacting_bonds": ["Ga–C 1.99 Å, order 0.92; summed over that group's 3 donor atoms, 1.19"], "charges_e": ["Ga +0.48"], "dipole_D": 0.37, "symmetry_number": 1}}, "reaction_enthalpy_at_298_K_kJ_mol": {"ωB97M-V": 127.1, "PBE0-D3(BJ)": 125.3, "r²SCAN-D4": 120.6, "CCSD(T)": 125.0, "range": "6.5 kJ/mol, 5% of their mean size", "signs": "agree"}, "of_which_zero_point_kJ_mol": -2.8, "reaction_entropy_at_298_K_J_mol_K": 46.8, "ωB97M-V_reaction_free_energy_at_1_bar_kJ_mol": {"100 °C": 110.0, "200 °C": 105.7, "300 °C": 101.5, "400 °C": 97.3}, "paths": [{"whole_spin": "singlet", "tries": 112, "path": "The lowest found. A lower one may exist.", "stages": [{"saddle_between": "the reactants' complex and the products' complex, by descents in DFT", "imaginary_mode_cm-1": "146i", "enthalpy_over_the_free_reactants_at_298_K_kJ_mol": {"ωB97M-V": 41.8, "PW6B95-D3(BJ)": 43.6, "PBE0-D3(BJ)": 37.2, "r²SCAN-D4": 32.7, "range": "10.9 kJ/mol, 28% of their mean size", "signs": "agree"}, "of_which_zero_point_kJ_mol": 6.9, "entropy_at_298_K_J_mol_K": -195.3, "parting": ["Pt–C 2.13 Å, order 0.44; summed over that group's 3 donor atoms, 1.29", "Ga–C 2.35 Å, order 0.45"], "forming": ["Pt–C 2.23 Å, order 0.59", "Ga–C 2.33 Å, order 0.48"], "other_bonds_between_the_two": ["Pt–Ga 2.51 Å, order 0.33"], "charge_on_the_first_reactants_atoms_e": 0.16, "structure_Å": "Pt 0.00 0.00 0.00; C -0.12 2.48 0.20; H -0.86 3.13 -0.29; H 0.82 3.00 0.41; C -0.64 1.62 1.23; H -0.14 1.57 2.20; C -1.77 0.80 0.96; H -2.49 1.12 0.20; H -2.19 0.21 1.78; C 1.86 -0.89 -0.60; H 2.59 -0.27 -1.13; H 1.64 -1.85 -1.08; C 1.78 -0.80 0.83; H 2.39 -0.08 1.39; C 0.69 -1.48 1.44; H 0.48 -1.30 2.50; H 0.38 -2.45 1.06; Ga -0.23 1.57 -1.95; C -1.91 2.38 -2.62; H -2.76 2.21 -1.94; H -2.17 1.95 -3.60; H -1.80 3.47 -2.75; C 1.45 1.74 -2.99; H 1.36 2.50 -3.78; H 2.29 2.01 -2.34; H 1.70 0.78 -3.48; C -1.07 -0.62 -1.85; H -2.15 -0.44 -1.82; H -0.72 -0.44 -2.89; H -0.88 -1.70 -1.70"}], "lowest_complexes_found": [{"what": "the reactants' complex", "enthalpy_over_the_free_reactants_at_298_K_kJ_mol": {"ωB97M-V": -38.1, "PW6B95-D3(BJ)": -40.2, "PBE0-D3(BJ)": -37.0, "r²SCAN-D4": -42.3, "range": "5.3 kJ/mol, 13% of their mean size", "signs": "agree"}, "entropy_at_298_K_J_mol_K": -183.2, "parting": ["Pt–C 2.13 Å, order 0.43; summed over that group's 3 donor atoms, 1.79", "Ga–C 1.99 Å, order 1.01"], "forming": ["Pt–C 3.26 Å, order 0.04", "Ga–C 3.34 Å, order 0.00; summed over that group's 3 donor atoms, 0.03"], "other_bonds_between_the_two": ["Pt–Ga 2.78 Å, order 0.26"], "charge_on_the_first_reactants_atoms_e": 0.24}]}], "rates": {"°C": [100, 200, 300, 400], "log10_rate_constant_cm3_per_molecule_and_s": {"ωB97M-V": [-25.0, -21.4, -19.9, -19.1], "PBE0-D3(BJ)": [-24.8, -21.1, -19.5, -18.8], "r²SCAN-D4": [-24.1, -20.6, -19.1, -18.5], "range": [0.9, 0.8, 0.8, 0.6]}, "ωB97M-V_log10_chance_per_collision": [-15.4, -11.9, -10.4, -9.7], "ωB97M-V_limited_at_300_°C_by": "a saddle", "ωB97M-V_tunnelling_factor_at_the_highest_saddle": [1.0, 1.0, 1.0, 1.0]}, "doubts": ["Some of these results are doubtful; see the notes after them."], "notes_on_the_results": {"doubts": ["Pt(CH2CHCH2)(CH3) didn't converge in PW6B95-D3(BJ).", "DFT didn't confirm the potential's lowest saddle for a stage of the singlet path, so the one given is from its next, which was up to 39 kJ/mol higher."]}, "run_times": ["search over shapes, conformers and spins, with the learned potential OrbMol-v2, 4 runs (13 to 17 atoms): 19 to 99 s each on 4 vCPUs (AMD EPYC, Intel Xeon).", "ωB97X-D3(BJ) relaxations and vibrations, and single points in four functionals, in PySCF, 3 runs (13 to 17 atoms): 608 to 946 s each on 8 vCPUs (AMD EPYC, Intel Xeon).", "ωB97X-D3(BJ) relaxations and vibrations, and single points in four functionals, in PySCF (13 atoms): 341 s on 4 vCPUs (Intel Xeon).", "search for a reaction's path, with the learned potential OrbMol-v2 (30 atoms): 2,149 s on 16 vCPUs (AMD EPYC).", "ωB97X-D3(BJ) saddle search and vibrations, and single points in four functionals, in PySCF (30 atoms): 11,747 s on 16 vCPUs (AMD EPYC).", "ωB97X-D3(BJ) descents from a saddle, in PySCF (30 atoms): 4,057 s on 16 vCPUs (Intel Xeon).", "ωB97X-D3(BJ) relaxation of a complex, its vibrations, and single points in four functionals, in PySCF (30 atoms): 6,658 s on 16 vCPUs (Intel Xeon).", "CCSD(T) in a triple-zeta basis, and MP2 in that and a quadruple-zeta one, in PySCF (17 atoms): 2,247 s on 32 vCPUs (Intel Xeon).", "CCSD(T) in a triple-zeta basis, and MP2 in that and a quadruple-zeta one, in PySCF (13 atoms): 567 s on 8 vCPUs (Intel Xeon).", "CCSD(T) in a triple-zeta basis, and MP2 in that and a quadruple-zeta one, in PySCF, 2 runs (13 to 17 atoms): 961 to 1,462 s each on 16 vCPUs (AMD EPYC)."]}